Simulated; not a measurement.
{"series": "Reactions of Ir(acac)(CO)2 in the gas: abstraction at C–H", "what_changes": "the other molecule", "about": "These values are gathered from the members' own records, and the series may have further members that aren't given here. A pair of members is compared in the methods that have both. The methods disagree on it if two put it in opposite orders, each by more than any stated margin, and it's otherwise too close to tell if one is within that margin. Signs are counted likewise. A percentage is null where the mean size is within the margin. Agreement between methods doesn't show that they're right.", "quantities": [{"quantity": "the reaction's enthalpy at 298 K, in kJ/mol", "methods_and_checks": ["Single points in def2-TZVPD in PySCF, on ωB97X-D3(BJ) structures (or in a few cases ωB97X-V's) that the learned potential OrbMol-v2 proposed, with harmonic thermal terms. Each is one reaction of free molecules in the gas, which was listed by rule, and the pair may react faster in another way. Against measurements on small molecules, ωB97M-V missed three of our five marks. Its reaction enthalpies are off by 7 kJ/mol on average (8%) in 27 cases with no transition metal, which passed, and by 20 (24%) in 14 with one, which missed. Its 16 rates of abstraction are off threefold on average, which passed. Its 12 other rates are off twentyfold, and their changes between like cases by 106%, which missed. The worst are its only two of transition metals: Ti(NMe2)4 with NH3 is ten million times too slow, for no known reason, and Fe(CO)4 with H2, which changes spin, 20,000 times too fast. Its 20 activation energies are off by 7 kJ/mol (42%), which missed. In that order CCSD(T), which lacks that Ti case, is off by 6%, 16%, elevenfold, eightfold and 21%. Four more cases have no calculated rate. Nearly all the rates are of silanes and germanes, and none is of Mo, W, Ru, Rh or Ir, nor of an exchange between centres, a silylation, an addition to an oxo or a transfer of O."], "members": [{"member": "Ir(acac)(CO)2 + CH3 → Ir(CH3C(O)CHC(CH2)O)(CO)2 + CH4 (acac is acetylacetonate, C5H7O2)", "ωB97M-V": -43.8, "PW6B95-D3(BJ)": -52.7, "PBE0-D3(BJ)": -47.6, "r²SCAN-D4": -49.4}, {"member": "Ir(acac)(CO)2 + Cl → Ir(CH3C(O)CHC(CH2)O)(CO)2 + HCl (acac is acetylacetonate, C5H7O2)", "note": "Its own record has doubts.", "ωB97M-V": -36.2, "PW6B95-D3(BJ)": -42.2, "PBE0-D3(BJ)": -44.2, "r²SCAN-D4": -57.5}, {"member": "Ir(acac)(CO)2 + F → Ir(CH3C(O)CHC(CH2)O)(CO)2 + HF (acac is acetylacetonate, C5H7O2)", "ωB97M-V": -165.6, "PW6B95-D3(BJ)": -171.9, "PBE0-D3(BJ)": -170.2, "r²SCAN-D4": -184.8}, {"member": "Ir(acac)(CO)2 + H → Ir(CH3C(O)CHC(CH2)O)(CO)2 + H2 (acac is acetylacetonate, C5H7O2)", "ωB97M-V": -36.2, "PW6B95-D3(BJ)": -44.4, "PBE0-D3(BJ)": -36.5, "r²SCAN-D4": -58.2}, {"member": "Ir(acac)(CO)2 + NH2 → Ir(CH3C(O)CHC(CH2)O)(CO)2 + NH3 (acac is acetylacetonate, C5H7O2)", "ωB97M-V": -52.1, "PW6B95-D3(BJ)": -57.7, "PBE0-D3(BJ)": -56.1, "r²SCAN-D4": -59.6}, {"member": "Ir(acac)(CO)2 + O → Ir(CH3C(O)CHC(CH2)O)(CO)2 + OH (acac is acetylacetonate, C5H7O2) (O as a triplet)", "ωB97M-V": -34.8, "PW6B95-D3(BJ)": -39.4, "PBE0-D3(BJ)": -44.0, "r²SCAN-D4": -64.3}, {"member": "Ir(acac)(CO)2 + OH → Ir(CH3C(O)CHC(CH2)O)(CO)2 + H2O (acac is acetylacetonate, C5H7O2)", "ωB97M-V": -94.6, "PW6B95-D3(BJ)": -99.8, "PBE0-D3(BJ)": -99.4, "r²SCAN-D4": -107.8}], "agreement": {"margin": 4.0, "all methods": {"on_each_member's_sign": {"agree": 7, "disagree": 0}, "on_each_pair's_order": {"agree": 12, "disagree": 5, "too_close_to_tell": 4}}, "PW6B95-D3(BJ) against ωB97M-V": {"on_each_member's_sign": {"agree": 7, "disagree": 0}, "on_each_pair's_order": {"agree": 18, "disagree": 0, "too_close_to_tell": 3}, "mean_difference": -6.4, "mean_absolute_difference_as_percent_of_the_mean_size": 9.7, "mean_absolute_difference_in_changes_between_members_as_percent_of_their_mean_size": 3.7}, "PBE0-D3(BJ) against ωB97M-V": {"on_each_member's_sign": {"agree": 7, "disagree": 0}, "on_each_pair's_order": {"agree": 16, "disagree": 0, "too_close_to_tell": 5}, "mean_difference": -4.96, "mean_absolute_difference_as_percent_of_the_mean_size": 7.5, "mean_absolute_difference_in_changes_between_members_as_percent_of_their_mean_size": 6.8}, "r²SCAN-D4 against ωB97M-V": {"on_each_member's_sign": {"agree": 7, "disagree": 0}, "on_each_pair's_order": {"agree": 12, "disagree": 4, "too_close_to_tell": 5}, "mean_difference": -16.9, "mean_absolute_difference_as_percent_of_the_mean_size": 25.5, "mean_absolute_difference_in_changes_between_members_as_percent_of_their_mean_size": 20.7}}}, {"quantity": "the enthalpy of the fastest path's highest saddle over the free reactants at 298 K, in kJ/mol", "methods_and_checks": ["Single points in def2-TZVPD in PySCF, on ωB97X-D3(BJ) structures (or in a few cases ωB97X-V's) that the learned potential OrbMol-v2 proposed, with harmonic thermal terms. Each is one reaction of free molecules in the gas, which was listed by rule, and the pair may react faster in another way. Against measurements on small molecules, ωB97M-V missed three of our five marks. Its reaction enthalpies are off by 7 kJ/mol on average (8%) in 27 cases with no transition metal, which passed, and by 20 (24%) in 14 with one, which missed. Its 16 rates of abstraction are off threefold on average, which passed. Its 12 other rates are off twentyfold, and their changes between like cases by 106%, which missed. The worst are its only two of transition metals: Ti(NMe2)4 with NH3 is ten million times too slow, for no known reason, and Fe(CO)4 with H2, which changes spin, 20,000 times too fast. Its 20 activation energies are off by 7 kJ/mol (42%), which missed. In that order CCSD(T), which lacks that Ti case, is off by 6%, 16%, elevenfold, eightfold and 21%. Four more cases have no calculated rate. Nearly all the rates are of silanes and germanes, and none is of Mo, W, Ru, Rh or Ir, nor of an exchange between centres, a silylation, an addition to an oxo or a transfer of O."], "members": [{"member": "Ir(acac)(CO)2 + CH3 → Ir(CH3C(O)CHC(CH2)O)(CO)2 + CH4 (acac is acetylacetonate, C5H7O2)", "ωB97M-V": 39.1, "PW6B95-D3(BJ)": 27.0, "PBE0-D3(BJ)": 21.8, "r²SCAN-D4": 19.8}, {"member": "Ir(acac)(CO)2 + Cl → Ir(CH3C(O)CHC(CH2)O)(CO)2 + HCl (acac is acetylacetonate, C5H7O2)", "note": "Its own record has doubts.", "ωB97M-V": -6.0, "PW6B95-D3(BJ)": -21.9, "PBE0-D3(BJ)": -31.2, "r²SCAN-D4": -47.2}, {"member": "Ir(acac)(CO)2 + H → Ir(CH3C(O)CHC(CH2)O)(CO)2 + H2 (acac is acetylacetonate, C5H7O2)", "ωB97M-V": 30.2, "PW6B95-D3(BJ)": 19.1, "PBE0-D3(BJ)": 15.3, "r²SCAN-D4": -2.5}, {"member": "Ir(acac)(CO)2 + NH2 → Ir(CH3C(O)CHC(CH2)O)(CO)2 + NH3 (acac is acetylacetonate, C5H7O2)", "ωB97M-V": 28.1, "PW6B95-D3(BJ)": 17.5, "PBE0-D3(BJ)": 9.8, "r²SCAN-D4": 1.3}, {"member": "Ir(acac)(CO)2 + O → Ir(CH3C(O)CHC(CH2)O)(CO)2 + OH (acac is acetylacetonate, C5H7O2) (O as a triplet)", "ωB97M-V": 20.7, "PW6B95-D3(BJ)": 8.5, "PBE0-D3(BJ)": 0.2, "r²SCAN-D4": -23.4}, {"member": "Ir(acac)(CO)2 + OH → Ir(CH3C(O)CHC(CH2)O)(CO)2 + H2O (acac is acetylacetonate, C5H7O2)", "ωB97M-V": 0.3, "PW6B95-D3(BJ)": -10.0, "PBE0-D3(BJ)": -15.2, "r²SCAN-D4": -28.4}], "agreement": {"margin": 4.0, "all methods": {"on_each_member's_sign": {"agree": 2, "disagree": 1, "too_close_to_tell": 3}, "on_each_pair's_order": {"agree": 14, "disagree": 0, "too_close_to_tell": 1}}, "PW6B95-D3(BJ) against ωB97M-V": {"on_each_member's_sign": {"agree": 5, "disagree": 0, "too_close_to_tell": 1}, "on_each_pair's_order": {"agree": 14, "disagree": 0, "too_close_to_tell": 1}, "mean_difference": -12.0, "mean_absolute_difference_as_percent_of_the_mean_size": 58.0, "mean_absolute_difference_in_changes_between_members_as_percent_of_their_mean_size": 10.5}, "PBE0-D3(BJ) against ωB97M-V": {"on_each_member's_sign": {"agree": 4, "disagree": 0, "too_close_to_tell": 2}, "on_each_pair's_order": {"agree": 14, "disagree": 0, "too_close_to_tell": 1}, "mean_difference": -18.6, "mean_absolute_difference_as_percent_of_the_mean_size": 89.8, "mean_absolute_difference_in_changes_between_members_as_percent_of_their_mean_size": 20.9}, "r²SCAN-D4 against ωB97M-V": {"on_each_member's_sign": {"agree": 2, "disagree": 1, "too_close_to_tell": 3}, "on_each_pair's_order": {"agree": 14, "disagree": 0, "too_close_to_tell": 1}, "mean_difference": -32.1, "mean_absolute_difference_as_percent_of_the_mean_size": 155.0, "mean_absolute_difference_in_changes_between_members_as_percent_of_their_mean_size": 53.1}}}]}